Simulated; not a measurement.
{"formula": "Ni5AlSe8", "space_group": "F-43m", "property": "magnetic ground state among collinear orders", "method": {"name": "r²SCAN", "program": "dft", "known_error": "On metals of V to Ni other than oxides and halides in our tests, it told rightly whether a magnet has a net moment or is an antiferromagnet in 82 of 96, made strong magnets' net moments 14% too large on average, and gave moments to 13 of 22 that have no magnetic order. Its competing phases and elements may have used any of our builds. Put on one zero, their energies agreed within 0.13 meV per atom in nine of ten, but about one magnetic run in fifty ended in another state."}, "notes": ["The moments are spins alone, and a site's is that within a sphere whose radius is about 0.4 of its atom's shortest bond.", "A label such as Ni1 counts that element's sites, in the structure's order.", "The polarisation is averaged over about 0.1 eV.", "Without a U, r²SCAN can turn an insulating sulfide or selenide with moments into a metal, as r²SCAN did GaV₄S₈ in our tests, though most such metals had no gap in HSE06 either.", "r²SCAN can give a metal moments that are too large, or that the real one lacks, and can choose the wrong order."], "caution": "Some of these results are doubtful; see the notes after them.", "structure": {"cell": {"a": 10.172}, "sites": [["Al", "4a", 0, 0, 0], ["Ni", "4c", 0.25, 0.25, 0.25], ["Ni", "16e", 0.6227, 0.6227, 0.6227], ["Se", "16e", 0.3833, 0.3833, 0.3833], ["Se", "16e", 0.8644, 0.8644, 0.8644]], "relaxed_in": "r²SCAN", "starting_structure": "a guess, made by putting other elements into a known structure and scaling its cell"}, "values": {"magnetic_order": "ferrimagnetic", "kind_of_order_is_decided_in_this_method": true, "net_moment_μB_per_formula_unit": 3.0, "magnetisation_T": 0.13, "site_moments_μB": {"Al": 0.04, "Ni1": -0.84, "Ni2": 0.91, "Se2": 0.04}, "spin_polarisation_at_fermi_level_percent": 100, "whole_band_gap_of_the_insulating_spin_eV": 0.43, "list_of_orders": [{"order": "the ground state's order (spins opposed in none of the Ni2–Ni2 pairs at 3.53 Å, none at 3.66 Å, all of the Ni1–Ni2 pairs at 4.21 Å and none of the Ni2–Ni2 pairs at 6.23 Å)", "energy_meV_per_magnetic_atom": 0}, {"order": "spins opposed in half of the Ni2–Ni2 pairs at 3.53 Å, half at 3.66 Å, 3/4 of the Ni1–Ni2 pairs at 4.21 Å and half of the Ni2–Ni2 pairs at 6.23 Å", "energy_meV_per_magnetic_atom": 27}, {"order": "spins opposed in none of the Ni2–Ni2 pairs at 3.53 Å, half at 3.66 Å, 3/4 of the Ni1–Ni2 pairs at 4.21 Å and half of the Ni2–Ni2 pairs at 6.23 Å", "energy_meV_per_magnetic_atom": 28}]}, "ground_state": {"method": "r²SCAN", "program": "dft", "energy_above_hull_meV_per_atom": 41}, "notes_on_the_results": {"notes": ["By their coarse meshes of k-points, the list's energies can be several meV off.", "Spins are parallel out to 3.66 Å, and opposed in all of the Ni1–Ni2 pairs at 4.21 Å.", "This is the lowest state found from 11 collinear starts. The list's distances and energies, per Ni, are from rougher runs with fewer k-points, on the structure relaxed from parallel spins. Some spins of a parallel start turned over by themselves, so there is no relaxed parallel state to compare with. The list leaves out further states, from +34 up.", "It is a half-metal, with its gap in the minority spin."]}}